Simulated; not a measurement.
{"reaction": "MoH(O)2Cl + SiH4 → MoH2(O)2 + SiH3Cl", "what": "Exchange of ligands in the gas: Cl on Mo changes places with H on the Si of SiH4.", "about": "One reaction of two uncharged molecules in the gas. The first is a precursor for atomic layer or chemical vapour deposition, a fragment of one or the product of its earlier exchanges, and the other a co-reactant, etchant, by-product or radical that it may meet. Such reactions run where doses overlap, and are only analogues of those on a surface. The reaction was listed by rule, so the same pair may react faster in another way, and its molecules may never have been made. Each is taken as a monomer, though some, such as BH3 and many of Al's, dimerise. Formulas show which atoms are joined, and no multiple bonds.", "method": {"program": "PySCF 2.15.1, in Gaussian basis sets with density fitting. Elements beyond Kr have scalar-relativistic core potentials, and lighter ones no relativity.", "search": "The learned potential OrbMol-v2 searched each molecule's shapes, conformers and spins. It sought the path from random guesses with the bonds half made, and by drawing the free molecules together, and followed each saddle down on both sides. Isomers of one complex are taken to interconvert freely.", "structures": "The lowest few forms of each molecule and the lowest path's saddles were relaxed in ωB97X-D3(BJ), in def2-TZVP with def2-SVP on C and H. So were that path's intermediates, and the reactants' complex and the deepest one where the potential binds them by over 34 kJ/mol, in one whole spin. That functional also gave the harmonic vibrations (by finite differences), the dipoles, the Mayer bond orders and the Hirshfeld charges, whose free atoms are spherical, spin-restricted Hartree–Fock ones.", "energies": "Single points on those structures in def2-TZVPD, with no counterpoise correction. ωB97M-V is the main method, and each molecule has the spin that is lowest in it. Open shells are unrestricted, and so is a singlet saddle, pair's complex or molecule with a partly filled d shell, where ωB97X-D3(BJ) finds that lower. Those states were tested for stability only in that functional, from which the others start. The d⁰ molecules of Cr, Ru and Os were tested too, unless a doubt says otherwise, but are taken as open shells only where all four functionals prefer that by 8 kJ/mol or more, since exact exchange favours it. Other singlet molecules are restricted and untested. r²SCAN has no exact exchange, and usually puts barriers too low. Spin–orbit coupling is left out, but for the levels of free O, OH and halogen atoms, which are from separate first-order PBE0 runs in our DFT code.", "CCSD(T)": "On restricted Hartree–Fock orbitals with a frozen core, in def2-TZVPP, plus MP2's change on going to def2-QZVPP. It isn't extrapolated to a complete basis. Transition metals' outer s and p shells, and the d shells of Ga to Br and In to I, are correlated in these valence bases with no counterpoise correction, which overbinds their saddles and complexes (by up to 26 kJ/mol, or 39%, in a few tests in MP2).", "thermal_terms": "Ideal gases at 1 bar, of rigid rotors with unscaled harmonic vibrations, each in one conformer. The entropy of modes under about 100 cm⁻¹ is damped by Grimme's formula. All the methods share these terms.", "rates": "Transition-state theory from the free reactants over each saddle, with Eckart's tunnelling. That is in series with their meeting, as hard spheres 5 Å across, and with the products' parting, by detailed balance with such a meeting (or for a single product, with its falling apart at kT/h). They're forward rates, in the limit of high pressure, with any complex in a steady state. An error of 10 kJ/mol changes one eightfold at 300 °C. The shared entropies' error can be tenfold too, and isn't in the spread."}, "known_errors": ["Against measurements on small molecules, ωB97M-V missed three of our five marks. Its reaction enthalpies are off by 7 kJ/mol on average (8%) in 27 cases with no transition metal, which passed, and by 20 (24%) in 14 with one, which missed. Its 16 rates of abstraction are off threefold on average, which passed. Its 12 other rates are off twentyfold, and their changes between like cases by 106%, which missed. The worst are its only two of transition metals: Ti(NMe2)4 with NH3 is ten million times too slow, for no known reason, and Fe(CO)4 with H2, which changes spin, 20,000 times too fast. Its 20 activation energies are off by 7 kJ/mol (42%), which missed. In that order CCSD(T), which lacks that Ti case, is off by 6%, 16%, elevenfold, eightfold and 21%. Four more cases have no calculated rate. Nearly all the rates are of silanes and germanes, and none is of Mo, W, Ru, Rh or Ir, nor of an exchange between centres, a silylation, an addition to an oxo or a transfer of O.", "In 47 random cases with a rate, most of them small, a separate search from other random starts gave one over ten times higher in 1 (2%), by 300,000 times, and over ten times lower in 2.", "DFT refines only the potential's lowest saddle for a stage, unless that fails. "], "molecules": {"MoH(O)2Cl": {"spin": "singlet", "reacting_bonds": ["Mo–Cl 2.24 Å, order 1.00"], "charges_e": ["Mo +0.86"], "dipole_D": 1.49, "symmetry_number": 1}, "SiH4": {"spin": "singlet", "reacting_bonds": ["Si–H 1.48 Å, order 0.96"], "charges_e": ["Si +0.29"], "dipole_D": 0.0, "symmetry_number": 12}, "MoH2(O)2": {"spin": "singlet", "reacting_bonds": ["Mo–H 1.72 Å, order 0.94"], "charges_e": ["Mo +0.86"], "dipole_D": 2.39, "symmetry_number": 2}, "SiH3Cl": {"spin": "singlet", "reacting_bonds": ["Si–Cl 2.05 Å, order 1.13"], "charges_e": ["Si +0.34"], "dipole_D": 1.34, "symmetry_number": 3}}, "reaction_enthalpy_at_298_K_kJ_mol": {"ωB97M-V": 59.2, "PW6B95-D3(BJ)": 66.7, "PBE0-D3(BJ)": 66.1, "r²SCAN-D4": 72.3, "CCSD(T)": 69.3, "range": "13.1 kJ/mol, 20% of their mean size", "signs": "agree"}, "of_which_zero_point_kJ_mol": 1.1, "reaction_entropy_at_298_K_J_mol_K": 6.3, "ωB97M-V_reaction_free_energy_at_1_bar_kJ_mol": {"100 °C": 56.9, "200 °C": 56.3, "300 °C": 55.7, "400 °C": 55.1}, "paths": [{"whole_spin": "singlet", "tries": 192, "path": "The lowest found. A lower one may exist.", "stages": [{"saddle_between": "the reactants' complex and the products' complex, by descents in DFT", "imaginary_mode_cm-1": "285i", "enthalpy_over_the_free_reactants_at_298_K_kJ_mol": {"ωB97M-V": 82.8, "PW6B95-D3(BJ)": 77.9, "PBE0-D3(BJ)": 71.5, "r²SCAN-D4": 78.9, "CCSD(T)": 83.2, "range": "11.7 kJ/mol, 15% of their mean size", "signs": "agree"}, "of_which_zero_point_kJ_mol": 7.8, "entropy_at_298_K_J_mol_K": -144.3, "parting": ["Mo–Cl 2.42 Å, order 0.59", "Si–H 1.72 Å, order 0.39"], "forming": ["Mo–H 1.80 Å, order 0.54", "Si–Cl 2.35 Å, order 0.62"], "other_bonds_between_the_two": ["Mo–Si 3.04 Å, order 0.25"], "charge_on_the_first_reactants_atoms_e": -0.04, "structure_Å": "Mo 0.00 0.00 0.00; Cl -1.40 1.61 1.14; H -0.25 -1.40 -0.91; O 0.82 0.90 -1.15; O 0.98 -0.65 1.19; Si -2.87 -0.21 0.97; H -3.74 -0.72 -0.13; H -1.70 -0.50 -0.26; H -2.30 -1.27 1.82; H -3.79 0.63 1.78"}], "lowest_complexes_found": [{"what": "the products' complex", "enthalpy_over_the_free_reactants_at_298_K_kJ_mol": {"ωB97M-V": 26.6, "PW6B95-D3(BJ)": 30.8, "PBE0-D3(BJ)": 27.8, "r²SCAN-D4": 37.8, "range": "11.2 kJ/mol, 36% of their mean size", "signs": "agree"}, "entropy_at_298_K_J_mol_K": -132.5, "parting": ["Mo–Cl 2.66 Å, order 0.39", "Si–H 2.57 Å, order 0.04"], "forming": ["Mo–H 1.72 Å, order 0.88", "Si–Cl 2.11 Å, order 0.93"], "charge_on_the_first_reactants_atoms_e": -0.09}]}], "rates": {"°C": [100, 200, 300, 400], "log10_rate_constant_cm3_per_molecule_and_s": {"ωB97M-V": [-25.6, -23.0, -21.3, -20.0], "PW6B95-D3(BJ)": [-24.9, -22.4, -20.8, -19.6], "PBE0-D3(BJ)": [-24.0, -21.7, -20.2, -19.1], "r²SCAN-D4": [-25.0, -22.5, -20.9, -19.7], "CCSD(T)": [-25.6, -23.0, -21.3, -20.1], "range": [1.6, 1.3, 1.1, 1.0]}, "ωB97M-V_log10_chance_per_collision": [-16.2, -13.6, -12.0, -10.8], "ωB97M-V_limited_at_300_°C_by": "a saddle", "ωB97M-V_tunnelling_factor_at_the_highest_saddle": [1.1, 1.0, 1.0, 1.0]}, "run_times": ["search over shapes, conformers and spins, with the learned potential OrbMol-v2, 4 runs (5 atoms): 12 to 18 s each on 4 vCPUs (AMD EPYC, Intel Xeon).", "ωB97X-D3(BJ) relaxations and vibrations, and single points in four functionals, in PySCF (5 atoms): 83 s on 8 vCPUs (AMD EPYC).", "ωB97X-D3(BJ) relaxations and vibrations, and single points in four functionals, in PySCF, 3 runs (5 atoms): 24 to 118 s each on 4 vCPUs (AMD EPYC).", "search for a reaction's path, with the learned potential OrbMol-v2, 2 runs (10 atoms): 181 to 446 s each on 16 vCPUs (AMD EPYC, Intel Xeon).", "ωB97X-D3(BJ) saddle search and vibrations, and single points in four functionals, in PySCF (10 atoms): 1,094 s on 8 vCPUs (Intel Xeon).", "ωB97X-D3(BJ) relaxation of a complex, its vibrations, and single points in four functionals, in PySCF (10 atoms): 818 s on 8 vCPUs (AMD EPYC).", "CCSD(T) in a triple-zeta basis, and MP2 in that and a quadruple-zeta one, in PySCF (10 atoms): 752 s on 16 vCPUs (AMD EPYC).", "CCSD(T) in a triple-zeta basis, and MP2 in that and a quadruple-zeta one, in PySCF (5 atoms): 125 s on 8 vCPUs (AMD EPYC).", "CCSD(T) in a triple-zeta basis, and MP2 in that and a quadruple-zeta one, in PySCF, 3 runs (5 atoms): 24 to 125 s each on 4 vCPUs (AMD EPYC)."]}